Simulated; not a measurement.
{"series": "On the (100) face of a rock-salt oxide, BBr₃ converts the oxide: a metal atom leaves with Br ligands, and the rest of the reagent stays", "what_changes": "the compound", "about": "These values are gathered from the members' own records, and the series may have further members that aren't given here. A pair of members is compared in the methods that have both. The methods disagree on it if two put it in opposite orders, each by more than any stated margin, and it's otherwise too close to tell if one is within that margin. Signs are counted likewise. A percentage is null where the mean size is within the margin. Agreement between methods doesn't show that they're right.", "quantities": [{"quantity": "the energy of the conversion, in eV", "methods_and_checks": ["A model of a step in thermal atomic layer etching. Materials and reagents are varied systematically, so this pair needn't be a known or workable etch. Each value is the energy of its equation's right side less the left, so a large positive one is a very unfavourable step. What isn't in square brackets is a gas. Each gas is the one written molecule, though some would condense or form dimers, as those of Al and Ga do strongly. A conversion counts from the free reagent and the bare surface, so it includes the binding of all that stays. The merely adsorbed reagent may lie far lower, so a negative value doesn't show that the oxide is etched. Plane-wave PAW DFT, with no zero-point terms. Learned potentials proposed the structures, r²SCAN+rVV10 converged them, and any other method is a single point on those. RPBE has no dispersion term, so can put a state that dispersion binds, as it does a large adsorbed molecule, far too high. This sort of step hasn't been checked against measurements on surfaces. With two or more ligands on the atom, one search alone can miss a far lower form. "], "members": [{"member": "CoO", "note": "[surface] + BBr₃ → [converted surface, 1 Br] + CoBr₂. HSE06-D3(BJ) and rev-vdW-DF2 are less sure here.", "r²SCAN+rVV10": -1.47, "HSE06-D3(BJ)": -1.42, "rev-vdW-DF2": -2.18, "RPBE": -2.17}, {"member": "MgO", "note": "[surface] + BBr₃ → [converted surface, 1 Br] + MgBr₂.", "r²SCAN+rVV10": 0.15, "HSE06-D3(BJ)": 0.14, "rev-vdW-DF2": 0.2, "RPBE": 0.18, "ωB97M-V": -0.04}, {"member": "NiO", "note": "[surface] + BBr₃ → [converted surface, 1 Br] + NiBr₂. HSE06-D3(BJ) is less sure here.", "r²SCAN+rVV10": -0.49, "HSE06-D3(BJ)": -0.6, "rev-vdW-DF2": -1.22, "RPBE": -1.21, "ωB97M-V": -0.55}], "agreement": {"margin": 0.03, "all methods but RPBE": {"on_each_member's_sign": {"agree": 2, "disagree": 1}, "on_each_pair's_order": {"agree": 3, "disagree": 0}}, "all methods": {"on_each_member's_sign": {"agree": 2, "disagree": 1}, "on_each_pair's_order": {"agree": 3, "disagree": 0}}, "HSE06-D3(BJ) against r²SCAN+rVV10": {"on_each_member's_sign": {"agree": 3, "disagree": 0}, "on_each_pair's_order": {"agree": 3, "disagree": 0}, "mean_difference": -0.0233, "mean_absolute_difference_as_percent_of_the_mean_size": 8.1, "mean_absolute_difference_in_changes_between_members_as_percent_of_their_mean_size": 9.9}, "rev-vdW-DF2 against r²SCAN+rVV10": {"on_each_member's_sign": {"agree": 3, "disagree": 0}, "on_each_pair's_order": {"agree": 3, "disagree": 0}, "mean_difference": -0.463, "mean_absolute_difference_as_percent_of_the_mean_size": 70.6, "mean_absolute_difference_in_changes_between_members_as_percent_of_their_mean_size": 48.1}, "ωB97M-V against r²SCAN+rVV10": {"on_each_member's_sign": {"agree": 1, "disagree": 1}, "on_each_pair's_order": {"agree": 1, "disagree": 0}, "mean_difference": -0.125, "mean_absolute_difference_as_percent_of_the_mean_size": 39.1, "mean_absolute_difference_in_changes_between_members_as_percent_of_their_mean_size": 20.3}, "RPBE against r²SCAN+rVV10": {"on_each_member's_sign": {"agree": 3, "disagree": 0}, "on_each_pair's_order": {"agree": 3, "disagree": 0}, "mean_difference": -0.463, "mean_absolute_difference_as_percent_of_the_mean_size": 68.7, "mean_absolute_difference_in_changes_between_members_as_percent_of_their_mean_size": 46.3}}}]}